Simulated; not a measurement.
{"subject": "Diffusion of Ta in place of Ti, with one Ti vacancy, along the (011) twin boundary of TiSi2 (C54)", "series": ["Vacancies, alone or with a guest, diffusing along the (011) twin boundary of TiSi2 (C54), in which the moving element changes", "Diffusion of Ta in place of Ti, with one Ti vacancy, along grain boundaries of TiSi2 (C54), in which the boundary changes"], "method": "Plane-wave PAW r²SCAN, at a cutoff of 360 eV, with no spin–orbit coupling, zero-point energy, tunnelling or entropy. The periodic cell has 192 sites and one defect, 11.2 Å from its images. Its size is fixed, as are the atoms at its second boundary, 12.0 Å away. The perfect crystal's cell has 96 sites, and meshes that are about as dense. A learned potential proposed the defect's forms and the hops between them, some of several atoms at once, within about 4.5 Å of the boundary. An optimiser of ours then relaxed on r²SCAN's forces the forms that might be lowest, and the forms and saddles of the lowest routes, aiming at 0.03 eV/Å, on 4 k-points and with a Gaussian smearing of 0.25 eV. Those runs had no spin. It passed by those of the host's hops that the potential, corrected by the case's DFT results, put about 0.3 eV or more under their route's top. Hops in which atoms pass from site to site in a ring round the cell, or that take an antisite about half its width from the rest of the defect, were left out. Each relaxed hop was traced from end to end, in steps that move no atom by more than about 1 Å, so a short one may have no points but its ends and its top. No frequencies were calculated. Each energy is a single point on 22 k-points, with a search for lower electronic states, extrapolated from a smearing of 0.15 eV. There the program solves a few k-points and interpolates to the rest, and the search's trials take a coarser mesh. The other methods are such single points on r²SCAN's deciding structures, on 22 k-points, scaled to their own volume of TiSi2: PBEsol (330 eV, lengths × 0.996) and RPBE (330 eV, lengths × 1.0114). Lengths, charges and moments are r²SCAN's. A route is a chain of hops that carries Ta on without end, at least partly along the named direction, and its migration barrier is its highest point over that defect's lowest form. A guest and its vacancy or extra atom travel together, within about half the cell's width, so routes on which they part are left out. Of the host's atoms only Ti was sent from site to site, so forms and routes with antisites weren't sought, though any that turned up count. They could raise or lower the barrier. Each migration barrier counts from the lowest state in its own cell, so where the boundary binds the mover it can have a higher one than the crystal and still carry more.", "known_errors": "In random cases without a gap, a second search, twice as hard and on another potential, changed the easiest direction's value by 0.03 eV on average (2% of the mean value), and by over 0.1 eV in 4 of 32, and the other direction's by 0.02 eV on average (1% of the mean value), and by over 0.1 eV in 3 of 32. In tests, mostly of metals' grain boundaries, a new search in a cell of about twice the area changed the easiest direction's value by 0.15 eV on average (8% of the mean value), and by over 0.1 eV in 7 of 12, and the other direction's by 0.13 eV on average (6% of the mean value), and by over 0.1 eV in 3 of 11. One ordered boundary or interface at 0 K isn't a real one, which is more disordered and has many routes. ", "lab_check": "Too few measurements could be compared to pass or fail our migration barriers in conducting compounds. The mean error of r²SCAN was 1.56 eV for 3 loosely measured activation energies of guests in films of TiN (205% of their size, with all of ours too high). Such measurements disagree widely, and a film may have open gaps between its grains.", "clean_boundary": {"method": "r²SCAN", "crystal": "C54", "disorientation_deg": 88.03, "energy_J_m2": 0.273, "excess_volume_A": 0.12, "work_of_separation_J_m2": 3.71, "roomiest_hole_radius_A": 2.19, "roomiest_hole_radius_in_the_bulk_A": 1.74, "repeat_in_coincidence_cells": 1, "found_by": "A search of 1,394 trials on interatomic potentials, ranked by the learned PET-MAD, varied the grains' slide, the boundary's number of atoms and its repeat, at the crystal's composition. r²SCAN relaxed the lowest candidates, and this is the lowest of those that ended soundly, or the simplest that ties with it."}, "in_the_perfect_crystal": [{"defect": "Ta in place of Ti, with one Ti vacancy", "searched": {"PET-MAD": {"starts": 30, "forms": 23, "paths": 89}, "r²SCAN": {"forms": 7, "paths": 1, "further_tops_looked_at": 4}}, "forms": [{"form": "A", "Ta": {"neighbours_A": {"Si": [2.57, 2.58, 2.59, 2.65, 2.73, 2.75, 2.76, 2.77, 2.78, 2.8], "Ti": [3.17, 3.18, 3.19, 3.2]}, "next_atom_beyond_those_A": 4.17, "Voronoi_volume_A3": 14.5, "from_the_nearest_Ti_site_A": 0.02, "Bader_charge_e": 0.88}, "emptiest_Ti_site_before_it_was_emptied": {"neighbours_A": {"Si": [2.55, 2.55, 2.55, 2.55, 2.74, 2.74, 2.74, 2.74, 2.78, 2.78], "Ti": [3.19, 3.19, 3.19, 3.19]}, "next_atom_beyond_those_A": 4.18, "Voronoi_volume_A3": 14.0}, "nearest_atom_to_that_site_now_A": 2.4, "Ta_to_that_A": 4.87, "over_the_lowest_form_eV": {"r²SCAN": 0.0}}, {"form": "B", "Ta": {"neighbours_A": {"Si": [2.57, 2.58, 2.58, 2.59, 2.75, 2.75, 2.75, 2.76, 2.78, 2.82], "Ti": [3.18, 3.19, 3.19, 3.2]}, "next_atom_beyond_those_A": 4.17, "Voronoi_volume_A3": 14.4, "from_the_nearest_Ti_site_A": 0.01, "Bader_charge_e": 0.87}, "emptiest_Ti_site_before_it_was_emptied": {"neighbours_A": {"Si": [2.55, 2.55, 2.55, 2.55, 2.74, 2.74, 2.74, 2.74, 2.78, 2.78], "Ti": [3.19, 3.19, 3.19, 3.19]}, "next_atom_beyond_those_A": 4.18, "Voronoi_volume_A3": 14.0}, "nearest_atom_to_that_site_now_A": 2.41, "Ta_to_that_A": 6.65, "over_the_lowest_form_eV": {"r²SCAN": 0.03}}, {"form": "C", "Ta": {"neighbours_A": {"Si": [2.56, 2.58, 2.58, 2.6, 2.74, 2.74, 2.75, 2.75, 2.75, 2.78], "Ti": [3.15, 3.16, 3.19]}, "next_atom_beyond_those_A": 4.16, "Voronoi_volume_A3": 14.3, "from_the_nearest_Ti_site_A": 0.04, "Bader_charge_e": 0.87}, "emptiest_Ti_site_before_it_was_emptied": {"neighbours_A": {"Si": [2.55, 2.55, 2.55, 2.55, 2.74, 2.74, 2.74, 2.74, 2.78, 2.78], "Ti": [3.19, 3.19, 3.19, 3.19]}, "next_atom_beyond_those_A": 4.18, "Voronoi_volume_A3": 14.0}, "nearest_atom_to_that_site_now_A": 2.41, "Ta_to_that_A": 3.24, "over_the_lowest_form_eV": {"r²SCAN": 0.03}}], "main_hops": [{"hop": 1, "between_forms": ["C", "C"], "atoms_that_move_A": [["Ta", 3.28]], "Ta_at_the_top": {"neighbours_A": {"Si": [2.44, 2.44, 2.5, 2.5]}, "next_atom_beyond_those_A": 3.05, "Voronoi_volume_A3": 18.2, "Bader_charge_e": 0.84, "moment_muB": 0.36}, "top_over_its_two_ends_eV": {"r²SCAN": [5.05, 5.05]}, "top_over_the_lowest_form_eV": {"r²SCAN": 5.08}}], "lowest_route_in_any_direction": {"hops_in_a_repeat": 8, "repeat_A": 4.75, "highest_hop": 1, "migration_barrier_eV": {"r²SCAN": 5.08, "PBEsol": 4.98, "RPBE": 4.71}}}], "at_the_boundary": [{"defect": "Ta in place of Ti, with one Ti vacancy", "searched": {"PET-MAD": {"starts": 59, "forms": 63, "paths": 287}, "r²SCAN": {"forms": 24, "paths": 10, "further_tops_looked_at": 8}}, "forms": [{"form": "A", "Ta": {"height_A": 3.01, "neighbours_A": {"Si": [2.58, 2.59, 2.59, 2.59, 2.67, 2.75, 2.76, 2.77, 2.79, 2.82], "Ti": [3.2, 3.2, 3.2, 3.22]}, "next_atom_beyond_those_A": 4.17, "Voronoi_volume_A3": 14.3, "from_the_nearest_Ti_site_A": 0.03, "Bader_charge_e": 0.87}, "emptiest_Ti_site_before_it_was_emptied": {"height_A": 0.0, "neighbours_A": {"Si": [2.58, 2.58, 2.59, 2.59, 2.75, 2.75, 2.79, 2.79, 2.84, 2.84], "Ti": [3.22, 3.22, 3.24, 3.24]}, "next_atom_beyond_those_A": 4.2, "Voronoi_volume_A3": 15.1}, "nearest_atom_to_that_site_now_A": 2.46, "Ta_to_that_A": 4.91, "over_the_lowest_form_eV": {"r²SCAN": 0.0}}, {"form": "B", "Ta": {"height_A": 3.07, "neighbours_A": {"Si": [2.53, 2.56, 2.58, 2.61, 2.68, 2.73, 2.74, 2.75, 2.78, 2.78], "Ti": [3.13, 3.19, 3.19]}, "next_atom_beyond_those_A": 4.14, "Voronoi_volume_A3": 14.3, "from_the_nearest_Ti_site_A": 0.04, "Bader_charge_e": 0.86}, "emptiest_Ti_site_before_it_was_emptied": {"height_A": 0.0, "neighbours_A": {"Si": [2.58, 2.58, 2.59, 2.59, 2.75, 2.75, 2.79, 2.79, 2.84, 2.84], "Ti": [3.22, 3.22, 3.24, 3.24]}, "next_atom_beyond_those_A": 4.2, "Voronoi_volume_A3": 15.1}, "nearest_atom_to_that_site_now_A": 2.5, "Ta_to_that_A": 3.28, "over_the_lowest_form_eV": {"r²SCAN": 0.02}}, {"form": "C", "Ta": {"height_A": 3.03, "neighbours_A": {"Si": [2.52, 2.58, 2.58, 2.6, 2.7, 2.75, 2.77, 2.77, 2.77, 2.81], "Ti": [3.18, 3.18, 3.2, 3.24]}, "next_atom_beyond_those_A": 4.18, "Voronoi_volume_A3": 14.3, "from_the_nearest_Ti_site_A": 0.0, "Bader_charge_e": 0.86}, "emptiest_Ti_site_before_it_was_emptied": {"height_A": 0.0, "neighbours_A": {"Si": [2.58, 2.58, 2.59, 2.59, 2.75, 2.75, 2.79, 2.79, 2.84, 2.84], "Ti": [3.22, 3.22, 3.24, 3.24]}, "next_atom_beyond_those_A": 4.2, "Voronoi_volume_A3": 15.1}, "nearest_atom_to_that_site_now_A": 2.5, "Ta_to_that_A": 6.63, "over_the_lowest_form_eV": {"r²SCAN": 0.04}}, {"form": "D", "Ta": {"height_A": 0.0, "neighbours_A": {"Si": [2.59, 2.59, 2.62, 2.62, 2.77, 2.77, 2.82, 2.82, 2.84, 2.84], "Ti": [3.16, 3.23, 3.24, 3.25]}, "next_atom_beyond_those_A": 4.22, "Voronoi_volume_A3": 15.3, "from_the_nearest_Ti_site_A": 0.03, "Bader_charge_e": 0.95}, "emptiest_Ti_site_before_it_was_emptied": {"height_A": 0.0, "neighbours_A": {"Si": [2.58, 2.58, 2.59, 2.59, 2.75, 2.75, 2.79, 2.79, 2.84, 2.84], "Ti": [3.22, 3.22, 3.24, 3.24]}, "next_atom_beyond_those_A": 4.2, "Voronoi_volume_A3": 15.1}, "nearest_atom_to_that_site_now_A": 2.51, "Ta_to_that_A": 4.75, "over_the_lowest_form_eV": {"r²SCAN": 0.1}}, {"form": "E", "Ta": {"height_A": 0.0, "neighbours_A": {"Si": [2.6, 2.6, 2.62, 2.62, 2.77, 2.78, 2.79, 2.79, 2.88, 2.88], "Ti": [3.21, 3.23, 3.23, 3.24]}, "next_atom_beyond_those_A": 4.21, "Voronoi_volume_A3": 15.4, "from_the_nearest_Ti_site_A": 0.03, "Bader_charge_e": 0.96}, "emptiest_Ti_site_before_it_was_emptied": {"height_A": 0.0, "neighbours_A": {"Si": [2.58, 2.58, 2.59, 2.59, 2.75, 2.75, 2.79, 2.79, 2.84, 2.84], "Ti": [3.22, 3.22, 3.24, 3.24]}, "next_atom_beyond_those_A": 4.2, "Voronoi_volume_A3": 15.1}, "nearest_atom_to_that_site_now_A": 2.5, "Ta_to_that_A": 4.56, "over_the_lowest_form_eV": {"r²SCAN": 0.11}}, {"form": "F", "Ta": {"height_A": 0.0, "neighbours_A": {"Si": [2.62, 2.62, 2.63, 2.63, 2.73, 2.74, 2.77, 2.77, 2.83, 2.83], "Ti": [3.17, 3.24, 3.25]}, "next_atom_beyond_those_A": 4.19, "Voronoi_volume_A3": 15.5, "from_the_nearest_Ti_site_A": 0.07, "Bader_charge_e": 0.99}, "emptiest_Ti_site_before_it_was_emptied": {"height_A": 0.0, "neighbours_A": {"Si": [2.58, 2.58, 2.59, 2.59, 2.75, 2.75, 2.79, 2.79, 2.84, 2.84], "Ti": [3.22, 3.22, 3.24, 3.24]}, "next_atom_beyond_those_A": 4.2, "Voronoi_volume_A3": 15.1}, "nearest_atom_to_that_site_now_A": 2.51, "Ta_to_that_A": 3.29, "over_the_lowest_form_eV": {"r²SCAN": 0.16}}, {"form": "G", "Ta": {"height_A": 0.01, "neighbours_A": {"Si": [2.59, 2.6, 2.62, 2.62, 2.76, 2.77, 2.8, 2.81, 2.84, 2.84], "Ti": [3.2, 3.2, 3.23, 3.24]}, "next_atom_beyond_those_A": 4.2, "Voronoi_volume_A3": 15.3, "from_the_nearest_Ti_site_A": 0.01, "Bader_charge_e": 0.96}, "emptiest_Ti_site_before_it_was_emptied": {"height_A": 3.03, "neighbours_A": {"Si": [2.48, 2.54, 2.54, 2.57, 2.66, 2.72, 2.76, 2.76, 2.77, 2.79], "Ti": [3.18, 3.2, 3.2, 3.24]}, "next_atom_beyond_those_A": 4.16, "Voronoi_volume_A3": 13.9}, "nearest_atom_to_that_site_now_A": 2.28, "Ta_to_that_A": 6.63, "over_the_lowest_form_eV": {"r²SCAN": 0.37}}, {"form": "H", "Ta": {"height_A": 0.0, "neighbours_A": {"Si": [2.51, 2.51, 2.54, 2.54, 2.69, 2.7]}, "next_atom_beyond_those_A": 3.03, "Voronoi_volume_A3": 17.9, "from_the_nearest_Ti_site_A": 1.69, "Bader_charge_e": 0.96}, "emptiest_Ti_site_before_it_was_emptied": {"height_A": 0.0, "neighbours_A": {"Si": [2.58, 2.58, 2.59, 2.59, 2.75, 2.75, 2.79, 2.79, 2.84, 2.84], "Ti": [3.22, 3.22, 3.24, 3.24]}, "next_atom_beyond_those_A": 4.2, "Voronoi_volume_A3": 15.1}, "nearest_atom_to_that_site_now_A": 2.29, "Ta_to_that_A": 2.29, "over_the_lowest_form_eV": {"r²SCAN": 2.7}}, {"form": "I", "Ta": {"height_A": 0.06, "neighbours_A": {"Si": [2.5, 2.52, 2.53, 2.53, 2.55, 2.57], "Ti": [2.8]}, "next_atom_beyond_those_A": 3.31, "Voronoi_volume_A3": 17.9, "from_the_nearest_Ti_site_A": 2.25, "Bader_charge_e": 0.76}, "emptiest_Ti_site_before_it_was_emptied": {"height_A": 0.0, "neighbours_A": {"Si": [2.58, 2.58, 2.59, 2.59, 2.75, 2.75, 2.79, 2.79, 2.84, 2.84], "Ti": [3.22, 3.22, 3.24, 3.24]}, "next_atom_beyond_those_A": 4.2, "Voronoi_volume_A3": 15.1}, "nearest_atom_to_that_site_now_A": 2.46, "Ta_to_that_A": 2.5, "host_atoms_well_off_their_sites": 1, "over_the_lowest_form_eV": {"r²SCAN": 3.9}}], "main_hops": [{"hop": 1, "between_forms": ["H", "F"], "atoms_that_move_A": [["Ta", 2.34]], "Ta_at_the_top": {"height_A": 0.03, "neighbours_A": {"Si": [2.49, 2.49, 2.66, 2.67, 2.71, 2.72, 3.02, 3.03]}, "next_atom_beyond_those_A": 3.57, "Voronoi_volume_A3": 19.2, "Bader_charge_e": 0.92}, "top_over_its_two_ends_eV": {"r²SCAN": [0.91, 3.44]}, "top_over_the_lowest_form_eV": {"r²SCAN": 3.61}}, {"hop": 2, "between_forms": ["G", "one that isn't listed"], "atoms_that_move_A": [["Ti", 3.32]], "Ti_at_the_top": {"height_A": 1.4, "neighbours_A": {"Si": [2.38, 2.44, 2.47, 2.55]}, "next_atom_beyond_those_A": 2.96, "Voronoi_volume_A3": 18.9, "Bader_charge_e": 1.22}, "top": "A saddle that converged only to 0.16 eV/Å.", "top_over_the_lowest_form_eV": {"r²SCAN": 4.13}}, {"hop": 3, "between_forms": ["I", "one that isn't listed"], "atoms_that_move_A": [["Ta", 2.2], ["Si", 1.6]], "Ta_at_the_top": {"height_A": 0.03, "neighbours_A": {"Si": [2.44, 2.5, 2.5, 2.53, 2.54, 2.54], "Ti": [2.64]}, "next_atom_beyond_those_A": 3.38, "Voronoi_volume_A3": 17.2, "Bader_charge_e": 0.68}, "top_over_the_lowest_form_eV": {"r²SCAN": 4.2}}, {"hop": 4, "between_forms": ["G", "D"], "atoms_that_move_A": [["Ti", 4.69]], "Ti_at_the_top": {"height_A": 0.88, "neighbours_A": {"Si": [2.36, 2.45, 2.49, 2.56, 2.89], "Ti": [2.78]}, "next_atom_beyond_those_A": 3.17, "Voronoi_volume_A3": 18.1, "Bader_charge_e": 1.18}, "top_over_its_two_ends_eV": {"r²SCAN": [3.86, 4.13]}, "top_over_the_lowest_form_eV": {"r²SCAN": 4.23}}, {"hop": 5, "between_forms": ["I", "E"], "atoms_that_move_A": [["Ta", 2.46], ["Si", 1.53]], "Ta_at_the_top": {"height_A": 0.53, "neighbours_A": {"Si": [2.49, 2.5, 2.51, 2.59, 2.7, 2.79], "Ti": [2.78]}, "next_atom_beyond_those_A": 3.26, "Voronoi_volume_A3": 17.8, "Bader_charge_e": 0.83}, "top_over_its_two_ends_eV": {"r²SCAN": [0.38, 4.17]}, "top_over_the_lowest_form_eV": {"r²SCAN": 4.28}}], "lowest_route_along_[100]": {"hops_in_a_repeat": 12, "repeat_A": {"[100]": 4.78, "[01-1]": 0.0}, "highest_hop": 5, "migration_barrier_eV": {"r²SCAN": 4.28, "PBEsol": 4.31, "RPBE": 4.0}}, "lowest_route_along_[01-1]": {"hops_in_a_repeat": 24, "repeat_A": {"[100]": 0.0, "[01-1]": 5.92}, "highest_hop": 4, "migration_barrier_eV": {"r²SCAN": 4.23, "PBEsol": 4.23, "RPBE": 3.94}}}], "result": {"in the perfect crystal": {"migration_barrier_eV": {"r²SCAN": 5.08, "PBEsol": 4.98, "RPBE": 4.71}}, "along [100]": {"migration_barrier_eV": {"r²SCAN": 4.28, "PBEsol": 4.31, "RPBE": 4.0}}, "along [01-1]": {"migration_barrier_eV": {"r²SCAN": 4.23, "PBEsol": 4.23, "RPBE": 3.94}}, "segregation_energy_eV_negative_if_bound": {"r²SCAN": -0.39, "PBEsol": -0.28, "RPBE": -0.31}, "easiest_top_over_the_lowest_state_in_the_perfect_crystal_eV": {"r²SCAN": 3.84, "PBEsol": 3.95, "RPBE": 3.63}, "easiest_direction_less_the_perfect_crystal_eV": {"r²SCAN": -0.85, "PBEsol": -0.75, "RPBE": -0.77}, "agreement": "The methods agree on the sign. In r²SCAN, PBEsol and RPBE the migration barrier is lower along the boundary. They span 0.10 eV, or 12% of the largest.", "with_the_segregation_energy_counted": {"about": "That difference plus the segregation energy is the change in the activation energy of the flux that this defect carries, while it's dilute and in equilibrium with the perfect crystal. A strongly bound one soon fills its sites, and then gains less. Another defect may carry more.", "easiest_direction_less_the_perfect_crystal_eV": {"r²SCAN": -1.24, "PBEsol": -1.03, "RPBE": -1.08}, "agreement": "The methods agree on the sign. In r²SCAN, PBEsol and RPBE that flux has a lower activation energy along the boundary. They span 0.21 eV, or 17% of the largest."}, "log10_rates": {"about": "The common logarithm of (kT/h) exp(−E/kT), per second, with that migration barrier as E. The prefactor is assumed, and entropies and correlation are left out, so it may be off by a few powers of ten. It's for a defect that is already there.", "at_100_C": {"easiest direction": {"r²SCAN": -44.2, "PBEsol": -44.2, "RPBE": -40.3, "spread": 3.9}, "perfect crystal": {"r²SCAN": -55.7, "PBEsol": -54.4, "RPBE": -50.7, "spread": 5.0}}, "at_400_C": {"easiest direction": {"r²SCAN": -18.5, "PBEsol": -18.5, "RPBE": -16.4, "spread": 2.1}, "perfect crystal": {"r²SCAN": -24.9, "PBEsol": -24.1, "RPBE": -22.1, "spread": 2.8}}}}, "structures": {"of": "Ta in place of Ti, with one Ti vacancy, at the boundary, relaxed in r²SCAN", "cell_A": [[9.5577, 5.9227, 0.0], [-9.5577, 5.9227, 0.0], [0.0, 0.0, 23.9105]], "boundary_at_z_A": 11.96, "symbols": "Si Si Si Si Si Si Si Si Si Si Si Si Si Si Si Si Si Si Si Si Si Si Si Si Si Si Si Si Si Si Si Si Ti Ti Ti Ti Ti Ti Ti Ti Si Si Si Si Si Si Si Si Si Si Si Si Si Si Si Si Si Si Si Si Si Si Si Si Si Si Si Si Si Si Si Si Si Si Si Si Si Si Si Si Si Si Si Si Si Si Si Si Si Si Si Si Si Si Si Si Si Si Si Si Si Si Si Si Si Si Si Si Si Si Si Si Si Si Si Si Si Si Si Si Si Si Si Si Si Si Si Si Si Si Si Si Si Si Si Si Ti Ti Ti Ti Ti Ti Ti Ti Ti Ti Ti Ti Ti Ti Ti Ti Ti Ti Ti Ti Ti Ti Ti Ti Ti Ti Ti Ti Ti Ti Ti Ti Ti Ti Ti Ti Ti Ti Ti Ti Ti Ti Ti Ti Ti Ti Ti Ti Ti Ti Ti Ti Ti Ti Ta", "lowest_form_A": [[-1.78, 11.53, 1.15], [-3.0, 8.57, 1.15], [-0.6, 9.53, 1.99], [-4.18, 6.57, 1.99], [-0.6, 9.53, 21.92], [-4.18, 6.57, 21.92], [-3.0, 8.57, 22.76], [-1.78, 11.53, 22.76], [3.0, 5.61, 1.15], [1.78, 2.65, 1.15], [4.18, 3.61, 1.99], [0.6, 0.65, 1.99], [4.18, 3.61, 21.92], [0.6, 0.65, 21.92], [1.78, 2.65, 22.76], [3.0, 5.61, 22.76], [3.0, 11.53, 1.15], [1.78, 8.57, 1.15], [4.18, 9.53, 1.99], [0.6, 6.57, 1.99], [4.18, 9.53, 21.92], [0.6, 6.57, 21.92], [1.78, 8.57, 22.76], [3.0, 11.53, 22.76], [7.78, 11.53, 1.15], [6.56, 8.57, 1.15], [8.95, 9.53, 1.99], [5.38, 6.57, 1.99], [8.95, 9.53, 21.92], [5.38, 6.57, 21.92], [6.56, 8.57, 22.76], [7.78, 11.53, 22.76], [-4.14, 10.6, 0.0], [-0.64, 7.63, 0.0], [0.64, 4.67, 0.0], [4.14, 1.71, 0.0], [0.64, 10.6, 0.0], [4.14, 7.63, 0.0], [5.42, 10.6, 0.0], [8.92, 7.63, 0.0], [-4.19, 8.43, 3.98], [-0.59, 11.39, 3.97], [-1.78, 9.44, 5.02], [-2.99, 6.47, 5.01], [-1.77, 11.27, 6.9], [-2.99, 8.32, 6.91], [-4.19, 6.37, 7.98], [-0.56, 9.34, 7.97], [-4.18, 8.2, 9.96], [-0.59, 11.19, 9.96], [-1.63, 9.12, 10.82], [-2.98, 6.23, 10.79], [-3.0, 6.23, 13.14], [-1.66, 9.14, 13.12], [-4.15, 8.23, 13.95], [-0.61, 11.19, 13.97], [-0.58, 9.34, 15.94], [-4.18, 6.37, 15.94], [-2.99, 8.33, 16.99], [-1.79, 11.28, 16.98], [-2.99, 6.48, 18.9], [-1.78, 9.44, 18.89], [-0.59, 11.39, 19.93], [-4.19, 8.43, 19.93], [0.59, 2.5, 3.98], [4.19, 5.47, 3.98], [2.99, 3.52, 5.02], [1.79, 0.56, 5.02], [2.99, 5.36, 6.93], [1.78, 2.39, 6.93], [0.59, 0.44, 7.97], [4.18, 3.41, 7.97], [0.61, 2.29, 9.95], [4.16, 5.26, 9.98], [2.99, 3.26, 10.8], [1.8, 0.3, 10.8], [1.79, 0.29, 13.12], [3.0, 3.26, 13.11], [0.61, 2.29, 13.96], [4.17, 5.26, 13.94], [4.2, 3.41, 15.94], [0.59, 0.44, 15.95], [1.79, 2.4, 16.98], [3.0, 5.35, 16.98], [1.79, 0.56, 18.89], [2.99, 3.52, 18.89], [4.19, 5.47, 19.93], [0.59, 2.5, 19.93], [0.59, 8.43, 3.98], [4.19, 11.39, 3.98], [2.99, 9.44, 5.02], [1.79, 6.48, 5.03], [2.99, 11.28, 6.93], [1.79, 8.32, 6.94], [0.6, 6.37, 7.98], [4.18, 9.34, 7.98], [0.54, 8.22, 9.95], [4.2, 11.2, 9.96], [2.99, 9.2, 10.81], [1.74, 6.2, 10.8], [1.75, 6.2, 13.12], [3.0, 9.2, 13.11], [0.54, 8.22, 13.96], [4.2, 11.2, 13.95], [4.19, 9.33, 15.93], [0.6, 6.37, 15.93], [1.79, 8.32, 16.97], [2.99, 11.28, 16.98], [1.79, 6.48, 18.88], [2.99, 9.44, 18.89], [4.19, 11.39, 19.93], [0.59, 8.43, 19.93], [5.37, 8.43, 3.98], [8.97, 11.39, 3.98], [7.77, 9.44, 5.01], [6.56, 6.48, 5.02], [7.77, 11.27, 6.92], [6.57, 8.32, 6.93], [5.35, 6.4, 8.0], [8.98, 9.35, 7.99], [5.39, 8.22, 9.96], [8.97, 11.18, 9.92], [7.8, 9.2, 10.81], [6.57, 6.24, 10.82], [6.57, 6.21, 13.12], [7.79, 9.2, 13.1], [5.39, 8.22, 13.94], [8.97, 11.17, 13.99], [8.98, 9.35, 15.93], [5.37, 6.37, 15.93], [6.57, 8.32, 16.98], [7.77, 11.27, 16.99], [6.57, 6.48, 18.89], [7.77, 9.44, 18.9], [8.97, 11.39, 19.93], [5.37, 8.43, 19.93], [-1.78, 7.5, 3.02], [-3.0, 10.46, 3.02], [-0.6, 7.4, 5.99], [-4.18, 10.36, 5.98], [-1.79, 7.29, 8.88], [-4.12, 10.09, 11.95], [-2.98, 10.26, 14.98], [-1.78, 7.29, 15.04], [-4.18, 10.37, 17.93], [-0.6, 7.4, 17.93], [-1.78, 7.5, 20.88], [-3.0, 10.46, 20.89], [3.0, 1.57, 3.03], [1.78, 4.54, 3.03], [4.19, 1.48, 5.97], [0.6, 4.43, 5.97], [1.79, 4.33, 8.91], [3.0, 1.38, 8.92], [4.16, 1.26, 11.96], [0.66, 4.14, 11.96], [1.79, 4.33, 15.0], [3.0, 1.38, 14.99], [0.6, 4.43, 17.94], [4.18, 1.47, 17.94], [3.0, 1.58, 20.88], [1.78, 4.53, 20.88], [3.0, 7.5, 3.03], [1.78, 10.46, 3.03], [4.18, 7.4, 5.98], [0.6, 10.36, 5.97], [1.78, 10.26, 8.92], [2.98, 7.31, 8.96], [4.14, 7.16, 11.96], [0.63, 10.15, 11.96], [1.78, 10.26, 14.99], [2.99, 7.31, 14.96], [0.6, 10.37, 17.94], [4.18, 7.4, 17.93], [3.0, 7.5, 20.88], [1.78, 10.46, 20.88], [7.78, 7.5, 3.03], [6.56, 10.46, 3.02], [8.96, 7.4, 5.97], [5.38, 10.36, 5.98], [6.56, 10.26, 8.92], [7.77, 7.3, 8.93], [8.93, 7.16, 11.96], [5.45, 10.14, 11.96], [6.56, 10.25, 15.0], [7.78, 7.31, 14.99], [5.38, 10.36, 17.93], [8.96, 7.4, 17.94], [7.78, 7.5, 20.88], [6.56, 10.46, 20.89], [-2.98, 10.26, 8.95]], "top_of_the_easiest_route_A": [[-1.78, 11.53, 1.15], [-3.0, 8.57, 1.15], [-0.6, 9.53, 1.99], [-4.18, 6.57, 1.99], [-0.6, 9.53, 21.92], [-4.18, 6.57, 21.92], [-3.0, 8.57, 22.76], [-1.78, 11.53, 22.76], [3.0, 5.61, 1.15], [1.78, 2.65, 1.15], [4.18, 3.61, 1.99], [0.6, 0.65, 1.99], [4.18, 3.61, 21.92], [0.6, 0.65, 21.92], [1.78, 2.65, 22.76], [3.0, 5.61, 22.76], [3.0, 11.53, 1.15], [1.78, 8.57, 1.15], [4.18, 9.53, 1.99], [0.6, 6.57, 1.99], [4.18, 9.53, 21.92], [0.6, 6.57, 21.92], [1.78, 8.57, 22.76], [3.0, 11.53, 22.76], [7.78, 11.53, 1.15], [6.56, 8.57, 1.15], [8.95, 9.53, 1.99], [5.38, 6.57, 1.99], [8.95, 9.53, 21.92], [5.38, 6.57, 21.92], [6.56, 8.57, 22.76], [7.78, 11.53, 22.76], [-4.14, 10.6, 0.0], [-0.64, 7.63, 0.0], [0.64, 4.67, 0.0], [4.14, 1.71, 0.0], [0.64, 10.6, 0.0], [4.14, 7.63, 0.0], [5.42, 10.6, 0.0], [8.92, 7.63, 0.0], [-4.18, 8.44, 3.97], [-0.6, 11.38, 3.97], [-1.8, 9.47, 5.04], [-2.99, 6.5, 5.0], [-1.8, 11.28, 6.94], [-3.0, 8.34, 6.92], [-4.22, 6.39, 7.9], [-0.6, 9.32, 7.98], [-4.29, 8.18, 9.95], [-0.47, 11.36, 9.64], [-2.05, 8.84, 10.86], [-3.01, 6.22, 10.82], [-3.0, 6.17, 13.14], [-1.81, 9.16, 13.15], [-4.19, 8.16, 14.0], [-0.61, 11.16, 14.02], [-0.6, 9.3, 15.96], [-4.2, 6.34, 15.96], [-3.01, 8.29, 17.01], [-1.79, 11.26, 17.0], [-3.0, 6.46, 18.91], [-1.79, 9.43, 18.9], [-0.6, 11.38, 19.94], [-4.19, 8.42, 19.94], [0.59, 2.54, 3.97], [4.2, 5.48, 3.99], [3.0, 3.54, 5.0], [1.77, 0.55, 4.99], [2.99, 5.37, 6.95], [1.8, 2.45, 6.89], [0.69, 0.5, 7.82], [4.18, 3.42, 7.96], [0.52, 2.26, 9.95], [4.04, 5.03, 9.9], [2.86, 3.13, 10.84], [1.79, 0.29, 10.81], [1.75, 0.26, 13.12], [2.98, 3.22, 13.13], [0.59, 2.28, 13.99], [4.15, 5.2, 14.02], [4.17, 3.39, 15.95], [0.59, 0.43, 15.96], [1.78, 2.38, 17.0], [2.98, 5.34, 17.0], [1.78, 0.54, 18.9], [2.99, 3.5, 18.9], [4.19, 5.46, 19.93], [0.59, 2.5, 19.94], [0.59, 8.43, 3.97], [4.18, 11.39, 3.96], [3.0, 9.43, 5.02], [1.8, 6.48, 5.02], [2.96, 11.32, 6.88], [1.78, 8.3, 6.92], [0.58, 6.35, 7.98], [4.11, 9.39, 7.84], [0.61, 8.22, 9.96], [4.14, 11.19, 9.95], [3.01, 9.17, 10.82], [1.74, 6.21, 10.79], [1.77, 6.2, 13.13], [3.06, 9.13, 13.12], [0.64, 8.2, 13.99], [4.14, 11.15, 13.98], [4.18, 9.32, 15.94], [0.58, 6.36, 15.95], [1.78, 8.31, 17.0], [2.98, 11.26, 17.0], [1.78, 6.47, 18.9], [2.99, 9.43, 18.9], [4.18, 11.38, 19.94], [0.58, 8.42, 19.94], [5.37, 8.42, 3.99], [8.97, 11.4, 3.97], [7.77, 9.46, 5.02], [6.57, 6.51, 5.06], [7.79, 11.29, 6.86], [6.65, 8.36, 7.03], [5.47, 6.49, 8.18], [8.86, 9.24, 7.94], [5.24, 8.6, 9.73], [8.94, 11.13, 9.98], [7.6, 9.0, 10.73], [7.54, 5.23, 11.26], [6.48, 6.13, 13.27], [7.73, 9.21, 13.07], [5.28, 8.19, 13.85], [8.95, 11.15, 13.98], [8.95, 9.32, 15.96], [5.37, 6.37, 15.92], [6.56, 8.3, 16.98], [7.76, 11.26, 16.99], [6.56, 6.47, 18.89], [7.76, 9.43, 18.9], [8.96, 11.38, 19.94], [5.36, 8.42, 19.94], [-1.78, 7.5, 3.02], [-3.0, 10.46, 3.02], [-0.59, 7.41, 5.97], [-4.18, 10.39, 5.99], [-3.0, 10.25, 8.99], [-1.8, 7.26, 8.88], [-4.18, 9.99, 12.02], [-3.01, 10.2, 15.05], [-1.79, 7.26, 15.02], [-4.19, 10.35, 17.94], [-0.6, 7.38, 17.95], [-1.78, 7.49, 20.89], [-3.0, 10.45, 20.89], [3.0, 1.58, 3.03], [1.78, 4.54, 3.02], [4.18, 1.5, 5.94], [0.59, 4.46, 5.97], [1.74, 4.29, 8.92], [2.96, 1.37, 8.89], [4.14, 1.18, 11.99], [0.63, 4.18, 11.97], [1.77, 4.32, 15.0], [2.98, 1.35, 15.0], [0.59, 4.43, 17.94], [4.17, 1.46, 17.95], [3.0, 1.57, 20.89], [1.78, 4.53, 20.89], [3.01, 7.5, 3.02], [1.78, 10.46, 3.03], [4.22, 7.4, 6.05], [0.59, 10.35, 5.97], [1.76, 10.28, 8.93], [3.02, 7.3, 8.92], [5.43, 6.67, 11.07], [0.52, 10.12, 11.93], [1.77, 10.24, 14.99], [2.98, 7.27, 15.03], [0.59, 10.35, 17.94], [4.18, 7.39, 17.92], [3.0, 7.49, 20.89], [1.78, 10.45, 20.89], [7.78, 7.5, 3.04], [6.55, 10.46, 3.02], [8.96, 7.41, 5.92], [5.39, 10.38, 5.94], [6.58, 10.41, 8.88], [8.92, 7.18, 12.01], [5.37, 10.12, 11.95], [6.54, 10.22, 15.0], [7.78, 7.3, 14.99], [5.37, 10.35, 17.95], [8.95, 7.38, 17.95], [7.78, 7.49, 20.88], [6.55, 10.45, 20.89], [-0.61, 7.13, 12.0]]}, "run_times": ["search for forms and paths on the learned potential PET-MAD, 2 runs (191 atoms): 34 to 6,699 s each on 16 vCPUs (AMD EPYC 9755, Intel Xeon).", "r²SCAN relaxations of forms, paths and saddles in the DFT code, 15 runs (191 atoms): 12 to 193 s each on one H100.", "force constants on the learned potential PET-MAD, from which DFT's optimiser starts, 12 runs (191 atoms): 52 to 293 s each on 8 vCPUs (AMD EPYC, AMD EPYC 9755, Intel Xeon).", "search for forms and paths on the learned potential PET-MAD, 13 runs (95 to 191 atoms): 2 to 3,496 s each on 8 vCPUs (AMD EPYC, AMD EPYC 9755, Intel Xeon).", "r²SCAN single point, with a search for lower electronic states, in the DFT code, 14 runs (191 atoms): 32 to 55 s each on one H100.", "PBEsol stresses of the perfect crystal, for its lattice, in the DFT code (6 atoms): 76 s on 16 vCPUs (AMD EPYC).", "PBEsol single point, with a search for lower electronic states, in the DFT code, 4 runs (191 atoms): 21 to 30 s each on one H100.", "RPBE stresses of the perfect crystal, for its lattice, in the DFT code (6 atoms): 59 s on 16 vCPUs (AMD EPYC).", "RPBE single point, with a search for lower electronic states, in the DFT code, 4 runs (191 atoms): 21 to 35 s each on one H100.", "r²SCAN single point, with a search for lower electronic states, in the DFT code (192 atoms): 27 s on one H200.", "PBEsol single point, with a search for lower electronic states, in the DFT code (192 atoms): 19 s on one H200.", "RPBE single point, with a search for lower electronic states, in the DFT code (192 atoms): 24 s on one H200.", "r²SCAN relaxations of forms, paths and saddles in the DFT code, 5 runs (95 atoms): 139 to 648 s each on 8 vCPUs (AMD EPYC 9755).", "r²SCAN single point, with a search for lower electronic states, in the DFT code, 5 runs (95 to 96 atoms): 278 to 991 s each on 8 vCPUs (AMD EPYC, AMD EPYC 9755).", "PBEsol single point, with a search for lower electronic states, in the DFT code, 4 runs (95 to 96 atoms): 115 to 219 s each on 8 vCPUs (AMD EPYC, AMD EPYC 9755).", "RPBE single point, with a search for lower electronic states, in the DFT code, 4 runs (95 to 96 atoms): 99 to 237 s each on 8 vCPUs (AMD EPYC, AMD EPYC 9755)."]}